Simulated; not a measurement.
{"material": "R-3 BaSnF₆(01-12) on F-43m CdSe(110)", "family": "junctions of semiconductors and insulators", "design": {"substrate": "CdSe F-43m", "film": "BaSnF6", "fit": 1}, "method": "One abrupt interface between two stoichiometric slabs in vacuum, at 0 K, with the film strained to the substrate. Indices are on the axes of each space group's standard setting. Each crystal was relaxed beforehand in r²SCAN+rVV10 in VASP. The learned potential PET-MAD ranked its faces and endings, and with D3 chose the arrangement, and but for magnetic metals and some other magnets set the film's thinning and inner displacements and each slab's far face, which DFT holds as they are. r²SCAN+rVV10 in our DFT code (PAW, 480 eV, dipole correction) relaxed up to 6 Å on each side of the interface, and the same atoms of each slab alone, for up to three pairs of endings. The values are those of the pair with the highest work of separation less the cost of its two cuts, which is the potential's less what the bare slabs gain in DFT. Band edges are those of the unstrained bulk crystals in HSE06, plus any spin–orbit shift from r²SCAN in VASP, lined up by the atoms' potentials in each slab's middle, and followed to the interface along any field there.", "check_against_measurements": {"summary": "The valence offsets were compared with published measurements on 103 pairs, whatever face was measured, and the conduction offsets on 40, many of them derived from measured gaps. They were 0.91 and 0.93 eV off (root mean square). Half of the valence offsets were within 0.38 eV, but 19 missed by over 1 eV, and the worst by 3.9 eV. Sorted afterwards, those with a face that is said to be made neutral by a partly filled plane, or with a warning of a field, did no better than predicting no change, and those with a gap of over 6 eV were about 1.2 eV off. The work and the dipole are unchecked. About a fifth of the library was added after this comparison: most of its magnets, ordered alloys and semimetals, every crystal of over 24 atoms, and those with Pr, Nd or a noble gas.", "properties": {"valence offset": {"bar": "missed, with a mean error in a change of 0.92 eV, against a bar of 0.35 and 1.76 for predicting no change", "least_change_taken_as_resolved": "0.95 eV"}, "conduction offset": {"bar": "missed, with a mean error in a change of 0.70 eV, against a bar of 0.35 and 1.42 for predicting no change", "least_change_taken_as_resolved": "0.95 eV"}}}, "known_limit": "Our DFT code often warns that a k-mesh, which is shifted off Γ, lacks the crystal's symmetry. For 107 bulk crystals with that warning, the HSE06 gaps were within 0.1 eV of VASP's. Its effect on the slabs is untested.", "warnings": ["Nothing tests how far the two crystals would react in time, or whether this interface could be grown. Other faces, endings or oxygen contents can give very different values."], "caution": "Some of these results are doubtful; see the notes after them.", "substrate": {"formula": "CdSe", "space_group": "F-43m", "lattice_lengths_A": [6.111, 6.111, 6.111], "face": "(110)", "cells_in_the_ending": 1, "outer_planes_before_relaxing": "CdSe, CdSe at 2.2 Å", "on_the_relaxed_bare_face": "each element's outermost atom lies at a depth of 0.0 Å for Se and 0.7 Å for Cd", "hse06_gap_eV": 1.39, "r2scan_rvv10_gap_without_spin_orbit_coupling_eV": 1.01, "spin_orbit_coupling_included": true, "bare_ionisation_energy_eV": 6.18, "bare_electron_affinity_eV": 4.79}, "film": {"formula": "BaSnF6", "space_group": "R-3", "lattice_lengths_A": [7.32, 7.32, 7.318], "face": "(01-12)", "cells_in_the_ending": 1, "outer_planes_before_relaxing": "F, F at 0.9 Å, F at 1.3 Å, BaSn at 1.8 Å", "on_the_relaxed_bare_face": "each element's outermost atom lies at a depth of 0.0 Å for F, 1.6 Å for Sn and 1.9 Å for Ba", "note": "The lattice lengths are the unstrained crystal's, and the bare levels the strained film's.", "hse06_gap_eV": 7.75, "r2scan_rvv10_gap_without_spin_orbit_coupling_eV": 6.27, "spin_orbit_coupling_included": true, "bare_ionisation_energy_eV": 11.06, "bare_electron_affinity_eV": 3.31}, "fit": "3 cells of BaSnF₆(01-12) on 4 of CdSe(110), with [2-201] along [1-10], in 105.6 Å² and 232 atoms; the film is strained by +2.2% and −3.6% in the plane and +0.0% along its normal", "values": {"valence_offset_eV": -4.5, "conduction_offset_eV": 1.86, "work_of_separation_J_per_m2": 0.36, "shortest_distance_across_A": 2.18, "interface_dipole_eV": 0.38, "alignment": "straddling (type I), with the lower conduction edge in CdSe and the higher valence edge in CdSe"}, "standard_errors": {}, "definitions": {"valence_offset_eV": "The film's valence edge less the substrate's.", "conduction_offset_eV": "The film's conduction edge less the substrate's.", "work_of_separation_J_per_m2": "The energy to part the interface into two relaxed slabs, with the film still strained.", "shortest_distance_across_A": "The shortest distance between an atom of the substrate and one of the film.", "interface_dipole_eV": "How far joining raises the film's levels against the substrate's, from where a common vacuum level puts them."}, "search": ["the learned potential PET-MAD, with D3's dispersion, relaxed 32 placings, and has a work of separation of 0.39 J/m² for this one", "CdSe ends, before relaxing and in one cell of its face, in CdSe, CdSe at 2.2 Å", "BaSnF₆ ends, before relaxing and in one cell of its face, in F, F at 0.9 Å, F at 1.3 Å, BaSn at 1.8 Å"], "other_endings": [], "bonding": "shortest distance across 2.18 Å (F–Cd, the film's atom first); contacts within 1.17 times their covalent radii and 0.7 Å of both atoms' shortest: F–Cd 1.9 per nm² at 2.18–2.35 Å, Sn–Se 0.9 per nm² at 2.66 Å, Ba–Se 2.8 per nm² at 3.28–3.88 Å", "structure": {"cell_A": [[8.642, 0.0, 0.0], [0.0, 12.222, 0.0], [0.0, 0.0, 56.0]], "symbols": "Cd Se Cd Se Cd Se Cd Se Cd Se Cd Se Cd Se Cd Se Cd Se Cd Se Cd Se Cd Se Cd Se Cd Se Cd Se Cd Se Cd Se Cd Se Cd Se Cd Se Cd Se Cd Se Cd Se Cd Se Cd Se Cd Se Cd Se Cd Se Cd Se Cd Se Cd Se Cd Se Cd Se Cd Se Cd Se Cd Se Cd Se Cd Se Cd Se Cd Se Cd Se Cd Se Cd Se Cd Se F F F Ba Sn F F F F F F Ba Sn F F F F F F Ba Sn F F F F F F Ba Sn F F F F F F Ba Sn F F F F F F Ba Sn F F F F F F Ba Sn F F F F F F Ba Sn F F F F F F Ba Sn F F F F F F Ba Sn F F F F F F Ba Sn F F F F F F Ba Sn F F F F F F Ba Sn F F F F F F Ba Sn F F F F F F Ba Sn F F F F F F Ba Sn F F F F F F Ba Sn F F F F F F Ba Sn F F F", "substrate_atoms": 88, "positions_from_the_learned_potential_A": [[0.0, 0.48, 7.46], [2.17, 1.69, 6.73], [2.17, 3.07, 8.95], [0.0, 4.6, 9.12], [0.01, 0.04, 11.28], [2.16, 1.57, 11.19], [2.16, 3.06, 13.38], [0.0, 4.58, 13.38], [0.0, 0.0, 15.55], [2.16, 1.53, 15.55], [2.16, 3.06, 17.71], [0.0, 4.58, 17.71], [0.0, 0.0, 19.87], [2.16, 1.53, 19.87], [2.16, 3.06, 22.03], [0.0, 4.58, 22.03], [0.0, 0.04, 24.17], [2.07, 1.67, 24.3], [2.06, 3.15, 26.62], [8.6, 4.73, 26.51], [0.19, 12.16, 28.33], [2.43, 1.34, 28.6], [0.0, 6.59, 7.46], [2.17, 7.8, 6.73], [2.17, 9.18, 8.95], [0.0, 10.71, 9.12], [0.01, 6.15, 11.28], [2.16, 7.68, 11.19], [2.16, 9.17, 13.38], [0.0, 10.69, 13.38], [0.0, 6.11, 15.55], [2.16, 7.64, 15.55], [2.16, 9.17, 17.71], [0.0, 10.69, 17.71], [0.0, 6.11, 19.87], [2.16, 7.64, 19.87], [2.16, 9.17, 22.03], [0.0, 10.69, 22.03], [0.06, 6.06, 24.22], [2.18, 7.63, 24.19], [2.06, 9.05, 26.46], [8.6, 10.61, 26.21], [8.15, 6.76, 28.26], [1.94, 7.69, 28.68], [4.33, 0.48, 7.46], [6.49, 1.69, 6.73], [6.49, 3.07, 8.95], [4.32, 4.6, 9.12], [4.33, 0.04, 11.28], [6.49, 1.57, 11.19], [6.48, 3.06, 13.38], [4.32, 4.58, 13.38], [4.32, 0.0, 15.55], [6.48, 1.53, 15.55], [6.48, 3.06, 17.71], [4.32, 4.58, 17.71], [4.32, 0.0, 19.87], [6.48, 1.53, 19.87], [6.48, 3.06, 22.03], [4.32, 4.58, 22.03], [4.19, 0.11, 24.14], [6.44, 1.52, 24.15], [6.6, 3.01, 26.33], [4.33, 4.45, 26.29], [4.73, 0.0, 28.15], [6.77, 1.53, 28.43], [4.33, 6.59, 7.46], [6.49, 7.8, 6.73], [6.49, 9.18, 8.95], [4.32, 10.71, 9.12], [4.33, 6.15, 11.28], [6.49, 7.68, 11.19], [6.48, 9.17, 13.38], [4.32, 10.69, 13.38], [4.32, 6.11, 15.55], [6.48, 7.64, 15.55], [6.48, 9.17, 17.71], [4.32, 10.69, 17.71], [4.32, 6.11, 19.87], [6.48, 7.64, 19.87], [6.48, 9.17, 22.03], [4.32, 10.69, 22.03], [4.31, 6.08, 24.2], [6.5, 7.56, 24.1], [6.34, 9.21, 26.14], [4.15, 10.68, 26.17], [4.09, 6.39, 27.98], [5.99, 8.08, 28.41], [5.32, 0.32, 49.27], [8.1, 0.51, 48.37], [3.13, 10.84, 48.04], [1.99, 0.84, 47.38], [6.27, 0.77, 47.66], [0.49, 2.93, 47.05], [4.53, 0.8, 46.64], [3.08, 3.01, 46.1], [7.03, 1.13, 45.85], [2.67, 11.43, 45.17], [0.97, 1.18, 44.8], [8.12, 3.37, 44.39], [3.8, 3.34, 44.28], [3.71, 1.43, 43.81], [2.03, 3.42, 43.41], [6.29, 1.53, 42.94], [1.66, 11.82, 42.5], [0.16, 1.79, 42.03], [4.24, 11.89, 41.64], [2.72, 1.84, 41.13], [7.04, 1.84, 41.14], [1.19, 4.0, 40.63], [5.27, 1.89, 40.24], [0.89, 0.01, 39.77], [7.78, 2.14, 39.33], [3.4, 0.26, 38.86], [1.72, 2.22, 38.47], [0.2, 4.38, 37.97], [1.64, 0.31, 37.97], [4.43, 2.48, 37.46], [8.51, 0.36, 37.07], [4.13, 10.7, 36.6], [2.38, 0.62, 36.16], [0.88, 2.78, 35.65], [4.95, 0.69, 35.22], [3.41, 2.81, 34.74], [7.74, 2.89, 34.8], [7.7, 0.99, 34.31], [3.09, 11.11, 33.92], [1.66, 1.3, 33.19], [8.46, 3.31, 33.0], [3.97, 1.52, 32.16], [2.23, 3.38, 31.4], [6.5, 1.12, 31.73], [2.19, 1.39, 31.27], [2.2, 11.67, 31.14], [0.27, 1.5, 30.77], [4.72, 11.78, 30.27], [8.2, 4.4, 49.27], [2.34, 4.58, 48.37], [6.01, 2.69, 48.04], [4.87, 4.91, 47.38], [0.51, 4.85, 47.66], [3.37, 7.0, 47.05], [7.41, 4.87, 46.64], [5.96, 7.09, 46.1], [1.27, 5.2, 45.85], [5.55, 3.28, 45.17], [3.85, 5.25, 44.8], [2.36, 7.44, 44.39], [6.68, 7.41, 44.28], [6.59, 5.5, 43.81], [4.91, 7.49, 43.41], [0.53, 5.61, 42.94], [4.54, 3.67, 42.5], [3.04, 5.86, 42.03], [7.12, 3.74, 41.64], [5.6, 5.91, 41.13], [1.28, 5.91, 41.14], [4.07, 8.08, 40.63], [8.15, 5.97, 40.24], [3.77, 4.08, 39.77], [2.02, 6.22, 39.33], [6.28, 4.33, 38.86], [4.6, 6.29, 38.47], [3.08, 8.46, 37.97], [4.52, 4.38, 37.97], [7.31, 6.55, 37.46], [2.75, 4.44, 37.07], [7.01, 2.55, 36.6], [5.26, 4.69, 36.16], [3.79, 6.84, 35.66], [7.85, 4.8, 35.31], [6.32, 6.96, 34.83], [2.03, 6.94, 34.81], [1.97, 5.03, 34.27], [5.97, 2.96, 33.92], [4.44, 5.05, 32.99], [2.74, 7.23, 32.98], [7.06, 5.51, 32.71], [5.37, 7.31, 31.7], [0.87, 5.49, 31.77], [5.56, 5.37, 31.4], [5.71, 3.46, 31.05], [4.06, 5.46, 30.13], [7.13, 5.47, 30.11], [2.44, 8.47, 49.27], [5.22, 8.66, 48.37], [0.25, 6.76, 48.04], [7.75, 8.99, 47.38], [3.39, 8.92, 47.66], [6.25, 11.08, 47.05], [1.65, 8.95, 46.64], [0.2, 11.16, 46.1], [4.15, 9.27, 45.85], [8.43, 7.36, 45.17], [6.73, 9.32, 44.8], [5.24, 11.52, 44.39], [0.92, 11.49, 44.28], [0.83, 9.57, 43.81], [7.79, 11.57, 43.41], [3.41, 9.68, 42.94], [7.42, 7.74, 42.5], [5.92, 9.93, 42.03], [1.36, 7.82, 41.64], [8.48, 9.99, 41.13], [4.16, 9.98, 41.14], [6.95, 12.15, 40.63], [2.39, 10.04, 40.24], [6.65, 8.15, 39.77], [4.9, 10.29, 39.33], [0.52, 8.41, 38.86], [7.48, 10.36, 38.47], [5.96, 0.31, 37.97], [7.4, 8.46, 37.97], [1.55, 10.62, 37.46], [5.63, 8.51, 37.07], [1.25, 6.63, 36.6], [8.14, 8.76, 36.16], [6.62, 10.9, 35.65], [2.11, 8.86, 35.28], [0.55, 11.02, 34.8], [4.84, 10.98, 34.81], [4.79, 9.08, 34.24], [0.26, 7.03, 33.94], [7.49, 9.15, 33.31], [5.56, 11.3, 33.01], [1.35, 9.42, 32.33], [8.3, 11.46, 32.26], [3.89, 9.61, 31.53], [8.22, 9.63, 31.52], [8.34, 7.74, 30.95], [6.41, 9.91, 30.87], [0.19, 10.36, 29.78]], "relaxed_positions_A": [[0.0, 0.48, 7.46], [2.17, 1.69, 6.73], [2.17, 3.07, 8.95], [0.0, 4.6, 9.12], [0.01, 0.04, 11.28], [2.16, 1.57, 11.19], [2.16, 3.06, 13.38], [0.0, 4.58, 13.38], [0.0, 0.0, 15.55], [2.16, 1.53, 15.55], [2.16, 3.06, 17.71], [0.0, 4.58, 17.71], [0.0, 0.0, 19.87], [2.16, 1.53, 19.87], [2.16, 3.06, 22.03], [0.0, 4.58, 22.03], [-0.02, 0.02, 24.16], [2.07, 1.64, 24.3], [2.07, 3.14, 26.54], [8.6, 4.73, 26.49], [0.21, 12.19, 28.32], [2.44, 1.41, 28.63], [0.0, 6.59, 7.46], [2.17, 7.8, 6.73], [2.17, 9.18, 8.95], [0.0, 10.71, 9.12], [0.01, 6.15, 11.28], [2.16, 7.68, 11.19], [2.16, 9.17, 13.38], [0.0, 10.69, 13.38], [0.0, 6.11, 15.55], [2.16, 7.64, 15.55], [2.16, 9.17, 17.71], [0.0, 10.69, 17.71], [0.0, 6.11, 19.87], [2.16, 7.64, 19.87], [2.16, 9.17, 22.03], [0.0, 10.69, 22.03], [0.05, 6.08, 24.2], [2.18, 7.64, 24.21], [2.06, 9.06, 26.46], [8.6, 10.62, 26.24], [8.16, 6.72, 28.24], [1.93, 7.69, 28.71], [4.33, 0.48, 7.46], [6.49, 1.69, 6.73], [6.49, 3.07, 8.95], [4.32, 4.6, 9.12], [4.33, 0.04, 11.28], [6.49, 1.57, 11.19], [6.48, 3.06, 13.38], [4.32, 4.58, 13.38], [4.32, 0.0, 15.55], [6.48, 1.53, 15.55], [6.48, 3.06, 17.71], [4.32, 4.58, 17.71], [4.32, 0.0, 19.87], [6.48, 1.53, 19.87], [6.48, 3.06, 22.03], [4.32, 4.58, 22.03], [4.2, 0.09, 24.13], [6.44, 1.52, 24.16], [6.58, 3.03, 26.31], [4.33, 4.47, 26.3], [4.73, 0.06, 28.17], [6.8, 1.56, 28.43], [4.33, 6.59, 7.46], [6.49, 7.8, 6.73], [6.49, 9.18, 8.95], [4.32, 10.71, 9.12], [4.33, 6.15, 11.28], [6.49, 7.68, 11.19], [6.48, 9.17, 13.38], [4.32, 10.69, 13.38], [4.32, 6.11, 15.55], [6.48, 7.64, 15.55], [6.48, 9.17, 17.71], [4.32, 10.69, 17.71], [4.32, 6.11, 19.87], [6.48, 7.64, 19.87], [6.48, 9.17, 22.03], [4.32, 10.69, 22.03], [4.32, 6.09, 24.18], [6.5, 7.58, 24.13], [6.35, 9.22, 26.18], [4.16, 10.69, 26.21], [4.07, 6.4, 27.99], [6.0, 8.04, 28.46], [5.35, 0.35, 49.21], [8.13, 0.54, 48.31], [3.16, 10.86, 47.97], [2.02, 0.87, 47.31], [6.3, 0.8, 47.6], [0.52, 2.96, 46.99], [4.56, 0.83, 46.57], [3.11, 3.04, 46.03], [7.06, 1.15, 45.79], [2.7, 11.46, 45.11], [0.99, 1.2, 44.74], [8.15, 3.4, 44.33], [3.83, 3.37, 44.22], [3.74, 1.45, 43.74], [2.06, 3.45, 43.34], [6.32, 1.56, 42.87], [1.69, 11.85, 42.43], [0.19, 1.81, 41.96], [4.27, 11.92, 41.58], [2.75, 1.87, 41.07], [7.07, 1.86, 41.07], [1.22, 4.03, 40.56], [5.3, 1.92, 40.18], [0.92, 0.03, 39.71], [7.81, 2.17, 39.26], [3.43, 0.29, 38.8], [1.75, 2.24, 38.41], [0.23, 4.41, 37.9], [1.67, 0.34, 37.9], [4.46, 2.5, 37.39], [8.54, 0.39, 37.01], [4.16, 10.73, 36.54], [2.41, 0.64, 36.1], [0.91, 2.81, 35.62], [4.97, 0.71, 35.17], [3.44, 2.84, 34.63], [7.79, 2.92, 34.74], [7.73, 1.01, 34.26], [3.12, 11.12, 33.87], [1.66, 1.24, 33.2], [8.57, 3.32, 32.98], [3.97, 1.47, 32.19], [2.33, 3.36, 31.5], [6.49, 1.13, 31.67], [2.19, 1.38, 31.28], [2.21, 11.64, 31.17], [0.27, 1.56, 30.84], [4.74, 11.76, 30.28], [8.23, 4.43, 49.21], [2.37, 4.61, 48.31], [6.04, 2.72, 47.97], [4.9, 4.94, 47.31], [0.54, 4.87, 47.6], [3.4, 7.03, 46.99], [7.44, 4.9, 46.57], [5.99, 7.12, 46.03], [1.3, 5.23, 45.79], [5.58, 3.31, 45.11], [3.88, 5.28, 44.74], [2.39, 7.47, 44.33], [6.71, 7.44, 44.22], [6.62, 5.53, 43.74], [4.94, 7.52, 43.34], [0.56, 5.63, 42.87], [4.57, 3.7, 42.43], [3.07, 5.89, 41.96], [7.15, 3.77, 41.58], [5.63, 5.94, 41.07], [1.31, 5.94, 41.07], [4.1, 8.1, 40.56], [8.18, 5.99, 40.18], [3.8, 4.11, 39.71], [2.05, 6.25, 39.26], [6.31, 4.36, 38.8], [4.63, 6.32, 38.41], [3.11, 8.49, 37.9], [4.55, 4.41, 37.9], [7.34, 6.58, 37.39], [2.78, 4.47, 37.01], [7.04, 2.58, 36.54], [5.29, 4.72, 36.1], [3.81, 6.87, 35.62], [7.87, 4.81, 35.3], [6.36, 6.99, 34.73], [2.05, 6.97, 34.75], [1.99, 5.06, 34.23], [6.02, 2.97, 33.87], [4.47, 5.07, 33.03], [2.77, 7.26, 32.92], [7.09, 5.44, 32.7], [5.45, 7.3, 31.82], [0.92, 5.47, 31.69], [5.58, 5.37, 31.42], [5.6, 3.47, 31.05], [4.03, 5.56, 30.21], [7.12, 5.43, 30.12], [2.47, 8.5, 49.21], [5.25, 8.69, 48.31], [0.28, 6.79, 47.97], [7.78, 9.01, 47.31], [3.42, 8.95, 47.6], [6.28, 11.1, 46.99], [1.68, 8.98, 46.57], [0.23, 11.19, 46.03], [4.18, 9.3, 45.79], [8.46, 7.38, 45.11], [6.76, 9.35, 44.74], [5.27, 11.54, 44.33], [0.94, 11.51, 44.22], [0.86, 9.6, 43.74], [7.82, 11.59, 43.34], [3.44, 9.71, 42.87], [7.45, 7.77, 42.43], [5.95, 9.96, 41.96], [1.39, 7.84, 41.58], [8.51, 10.01, 41.07], [4.19, 10.01, 41.07], [6.98, 12.18, 40.56], [2.42, 10.07, 40.18], [6.68, 8.18, 39.71], [4.93, 10.32, 39.26], [0.55, 8.43, 38.8], [7.51, 10.39, 38.41], [5.99, 0.34, 37.9], [7.43, 8.48, 37.9], [1.58, 10.65, 37.39], [5.66, 8.54, 37.01], [1.28, 6.65, 36.54], [8.17, 8.79, 36.1], [6.65, 10.94, 35.61], [2.12, 8.88, 35.24], [0.59, 11.06, 34.71], [4.87, 11.0, 34.75], [4.81, 9.1, 34.21], [0.29, 7.03, 33.88], [7.5, 9.18, 33.32], [5.59, 11.29, 32.96], [1.35, 9.42, 32.34], [8.27, 11.46, 32.22], [3.9, 9.59, 31.47], [8.22, 9.6, 31.5], [8.34, 7.71, 30.99], [6.42, 9.87, 30.87], [0.2, 10.34, 29.77]], "largest_force_eV_per_A": 0.061}, "notes_on_the_results": {"warnings": ["The joined cell has rearranged, moving an atom of F in BaSnF₆ by 2.7 Å, and another search could end elsewhere.", "The crystals have begun to react or mix, and the values include that. These atoms have lost at least half of their shortest bonds to their own crystal, and are bonded to the other: 1 F of BaSnF₆ (from Sn to Cd)."]}, "run_times": ["structure search with the learned potential PET-MAD and D3 (232 atoms): 813 s on 16 vCPUs (AMD EPYC).", "r²SCAN+rVV10 potentials and edges of a bulk crystal in our DFT code, 2 runs (2 to 8 atoms): 6 s each on 16 vCPUs (AMD EPYC, Intel Xeon).", "HSE06 band edges of a bulk crystal in our DFT code, 2 runs (2 to 8 atoms): 8 to 11 s each on 16 vCPUs (AMD EPYC, Intel Xeon).", "r²SCAN+rVV10 relaxation of a slab in our DFT code, 3 runs (88 to 232 atoms): 74 to 2,371 s each on 16 vCPUs (AMD EPYC).", "r²SCAN+rVV10 single point of a slab in our DFT code (232 atoms): 398 s on 60 vCPUs (Intel Xeon).", "r²SCAN+rVV10 single point of a slab in our DFT code, 2 runs (88 to 144 atoms): 122 to 144 s each on 16 vCPUs (AMD EPYC)."]}